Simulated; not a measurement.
{"material": "amorphous Mg₅₀Si₅₀ oxynitride with 12% N", "family": "silicate, aluminate and oxynitride glasses", "design": {"Al": 0, "Mg": 50, "Sr": 0, "La": 0, "Y": 0, "Sc": 0, "Ta": 0, "Ti": 0, "nitrogen": 12}, "nominal_atomic_percent": {"Mg": 20.7, "Si": 20.7, "O": 51.56, "N": 7.03}, "method": "One small cell of this glass, which a learned potential quenched from the melt. r²SCAN in the DFT code relaxed the atoms without spin, in a cell whose volume the potential had set, and HSE06 was run on the result. A gap lies between a cell's highest filled and lowest empty levels at Γ, so tail and defect states count. The formation energy is from the elements' crystals and O₂ and N₂ molecules, with no correction. The quench is many orders of magnitude faster than any real melt's, and the glass has no hydrogen or pores, so a deposited film may be denser or lighter. This composition may crystallise, unmix or lose nitrogen when it is really melted.", "check_against_measurements": "None of these values has been checked against measurements.", "atoms_in_the_cell": {"Mg": 17, "N": 6, "O": 42, "Si": 17}, "shows_crystalline_order": false, "formation_energy_ev_per_atom": -2.667, "r2scan_gap_ev": 3.486, "hse06_gap_ev": 4.45, "relaxation": {"converged": true, "steps": 6, "energy_change_ev": -0.117, "largest_force_left_ev_per_angstrom": 0.044}, "structure_from_the_learned_potential": {"cubic_cell_side_angstrom": 10.02, "positions_angstrom": {"Mg": [[1.519, 9.193, 0.732], [1.194, 0.501, 3.223], [0.161, 6.256, 0.513], [8.443, 8.368, 5.483], [3.664, 1.019, 6.247], [8.06, 7.771, 8.788], [0.672, 8.536, 8.262], [0.214, 2.662, 0.646], [2.335, 3.861, 8.448], [7.715, 7.889, 2.397], [7.785, 2.8, 8.67], [1.401, 4.5, 3.077], [8.097, 1.627, 5.147], [7.095, 1.87, 1.6], [3.849, 3.419, 4.187], [3.625, 2.416, 1.252], [5.111, 9.505, 9.045]], "N": [[9.308, 3.648, 5.048], [5.333, 5.594, 0.892], [6.4, 5.72, 8.66], [3.412, 5.486, 8.678], [2.171, 9.807, 5.554], [6.349, 7.228, 3.824]], "O": [[8.374, 4.512, 7.614], [2.119, 2.532, 9.985], [3.231, 4.262, 2.243], [7.782, 5.021, 3.358], [7.215, 9.849, 5.615], [8.585, 1.574, 9.971], [0.722, 1.919, 6.576], [7.232, 1.805, 7.142], [9.79, 6.628, 8.424], [1.772, 7.463, 9.813], [0.242, 4.395, 9.537], [1.466, 7.206, 4.823], [0.947, 4.448, 7.071], [0.342, 0.708, 1.42], [7.012, 9.391, 8.437], [6.449, 5.113, 5.792], [2.022, 3.649, 4.809], [9.796, 9.296, 6.745], [1.825, 0.027, 8.928], [1.488, 8.691, 2.608], [9.811, 0.676, 4.55], [4.372, 7.676, 9.163], [7.819, 7.07, 6.823], [5.031, 0.122, 7.195], [8.024, 6.486, 0.707], [4.078, 0.878, 9.915], [7.313, 3.733, 0.379], [7.731, 2.38, 3.339], [3.882, 6.91, 2.764], [2.312, 7.679, 7.271], [5.189, 4.8, 3.619], [9.192, 7.863, 3.705], [4.774, 9.392, 3.256], [0.769, 6.195, 2.402], [9.485, 8.866, 9.853], [7.719, 9.754, 1.594], [3.127, 2.188, 7.712], [4.005, 7.782, 5.238], [5.262, 1.821, 2.167], [9.886, 3.582, 2.332], [2.904, 1.332, 2.776], [4.59, 1.718, 4.702]], "Si": [[2.774, 1.311, 9.035], [6.538, 5.607, 4.215], [6.652, 0.263, 7.073], [9.849, 5.06, 8.111], [8.721, 3.656, 3.49], [2.487, 8.161, 5.678], [0.724, 3.376, 5.773], [4.385, 5.442, 2.291], [2.85, 7.065, 8.694], [7.199, 5.636, 7.131], [0.72, 7.502, 3.367], [4.855, 6.025, 9.301], [4.787, 7.86, 3.8], [0.628, 0.392, 5.92], [4.441, 0.949, 3.267], [6.951, 5.289, 0.323], [8.987, 0.154, 0.682]]}}, "structure_relaxed_by_dft": {"cubic_cell_side_angstrom": 10.02, "positions_angstrom": {"Mg": [[1.572, 9.211, 0.765], [1.145, 0.509, 3.232], [0.146, 6.281, 0.508], [8.442, 8.396, 5.468], [3.653, 0.991, 6.244], [8.096, 7.832, 8.725], [0.707, 8.566, 8.277], [0.214, 2.657, 0.658], [2.309, 3.826, 8.444], [7.728, 7.909, 2.414], [7.772, 2.78, 8.648], [1.407, 4.543, 3.103], [8.062, 1.626, 5.14], [7.078, 1.875, 1.602], [3.87, 3.442, 4.223], [3.612, 2.413, 1.269], [5.115, 9.496, 9.046]], "N": [[9.302, 3.576, 5.047], [5.336, 5.575, 0.883], [6.377, 5.723, 8.645], [3.384, 5.455, 8.71], [2.152, 9.8, 5.567], [6.354, 7.233, 3.818]], "O": [[8.363, 4.533, 7.631], [2.121, 2.516, 9.985], [3.241, 4.27, 2.262], [7.831, 5.043, 3.356], [7.189, 9.842, 5.617], [8.571, 1.572, 9.967], [0.747, 1.912, 6.595], [7.188, 1.798, 7.134], [9.808, 6.635, 8.41], [1.776, 7.471, 9.819], [0.243, 4.397, 9.528], [1.475, 7.186, 4.817], [0.939, 4.449, 7.069], [0.328, 0.701, 1.409], [7.004, 9.412, 8.443], [6.481, 5.113, 5.774], [2.031, 3.653, 4.819], [9.773, 9.313, 6.793], [1.877, 0.019, 8.951], [1.505, 8.706, 2.632], [9.783, 0.656, 4.585], [4.367, 7.66, 9.167], [7.811, 7.09, 6.825], [5.009, 0.099, 7.204], [8.026, 6.481, 0.691], [4.122, 0.913, 9.907], [7.307, 3.731, 0.352], [7.733, 2.391, 3.316], [3.881, 6.893, 2.775], [2.323, 7.669, 7.277], [5.228, 4.79, 3.599], [9.208, 7.878, 3.706], [4.754, 9.385, 3.231], [0.772, 6.218, 2.39], [9.485, 8.861, 9.852], [7.716, 9.761, 1.586], [3.151, 2.184, 7.714], [4.014, 7.799, 5.236], [5.247, 1.818, 2.176], [9.915, 3.582, 2.349], [2.873, 1.295, 2.744], [4.548, 1.701, 4.689]], "Si": [[2.81, 1.317, 9.037], [6.569, 5.611, 4.196], [6.622, 0.258, 7.065], [9.845, 5.065, 8.108], [8.734, 3.644, 3.493], [2.487, 8.157, 5.673], [0.722, 3.358, 5.774], [4.4, 5.436, 2.292], [2.847, 7.045, 8.697], [7.197, 5.656, 7.124], [0.731, 7.51, 3.371], [4.842, 6.011, 9.304], [4.79, 7.862, 3.8], [0.609, 0.383, 5.941], [4.4, 0.946, 3.253], [6.957, 5.292, 0.294], [8.98, 0.152, 0.665]]}}, "run_times": ["a learned potential's quench at 7 K/ps in LAMMPS, 4 melts to a run, 4 runs (401 atoms): 3,483 to 4,405 s each on 4 vCPUs (AMD EPYC, Intel Xeon).", "a learned potential's quench of 6 small cells in LAMMPS (82 atoms): 287 s on 4 vCPUs (AMD EPYC).", "r²SCAN relaxation, 6 runs (82 atoms): 17 to 128 s each on 16 vCPUs (AMD EPYC, Intel Xeon).", "r²SCAN single point, 6 runs (82 atoms): 5 to 15 s each on 16 vCPUs (AMD EPYC, Intel Xeon).", "HSE06 single point, 6 runs (82 atoms): 13 to 41 s each on 16 vCPUs (AMD EPYC, Intel Xeon)."]}